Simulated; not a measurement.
{"film": "amorphous In–Ga–Zn oxide (In:Ga:Zn = 3:2:1)", "defect": "an added N₂ molecule", "series": "N₂ molecules in amorphous In–Ga–Zn oxide (In:Ga:Zn = 3:2:1), from site to site", "method": "Plane-wave PAW DFT in our DFT code, at the one k-point (¼, ¼, ¼) and at the film's own fixed lattice. r²SCAN found the structures, with the middle of a smooth cutoff at 330 eV in the searches and then at 540 eV. HSE06, DD-PBE0 and HISS are single points at those structures, at 510 eV. DD-PBE0 has 1/ε∞ = 0.267 of exact exchange, by the film's calculated ε∞, and HISS is a double range-separated hybrid. An even number of electrons was relaxed without spin, and then tested for a lower magnetic state in r²SCAN, but not in the hybrids. \"HSE06, relaxed\" is no single point, but has each structure converged again in HSE06. At each charge DFT relaxed starting structures about the site. Where a first round of those gave a form of the wanted sort, with an even number of electrons, a learned potential proposed more. The lowest form of that sort was taken, which needn't be the lowest in the cell. Where hops were searched, it then settled, step by step, into any lower minimum that it reaches with its charge kept, either over less than 0.2 eV or, if that minimum is no hop away, by a way no higher than its lowest hop. The film wasn't annealed about it. Only whole, neutral N₂ was searched. The first starts lay within about 3.5 Å of the chosen O, and were followed wherever they relaxed to. No dispersion correction was added, which would lower a molecule's energy in the film. Its turning and rattling are treated as harmonic vibrations, which is crude in a wide void. A formation energy counts from the free molecule at rest. The edges are from a 2×2×2 mesh through Γ. Electrons that spread over more than a quarter of the atoms are the band's, and give no value. Atoms' charges and spins, lengths and harmonic wavenumbers are r²SCAN's, the last with all but the defect's own atoms held. A free energy adds the ideal gases, those atoms' modes and an O₂'s spin states, less the chosen O's three modes for each O of the film that those atoms include or replace, and no other change in the film's vibrations or edges. To see whether the glass itself had relaxed, each of r²SCAN's forms was undone and relaxed, which can miss a gain. A form one hop away wasn't, and may include one. It's the end of a hop that was recorded, and others may end lower. In, Ga and Zn count as bonded to O, F or N within 2.65, 2.35 and 2.5 Å, and to Cl within 0.35 more. Two anions are bonded within 2.1 Å, or 2.3 with Cl. A metal's count of O leaves out an added O₂. Its bond to O is broken or made if it passes that length by 0.15 Å on both sides. Coordinates are in Å from the middle of the defect's anions, or from the O that has most of a lone hole, as are a form's distances to the chosen site and to other forms. The film's change leaves out any atom that is added or taken out, with its bonds.", "film's_making": "The film is modelled by 8 cubic, periodic and stoichiometric cells of 174 atoms, with no surface and no hydrogen of their own. A learned potential cooled each from a melt, at 10 K/ps from 1,900 to 700 K, at no pressure. r²SCAN relaxed the cells to zero pressure, though a cube keeps a shear stress of about 1 GPa, and aged them: it put a vacancy (neutral, and +2) or a proton at each O, or a hydride beside each metal atom, relaxed, undid that and relaxed again, and kept any form that was over 0.04 eV lower with no O–O or metal–metal bond. A wider search can still find lower ones. A sputtered or ALD film isn't made so, and its structure may differ.", "known_errors": "At 30 sites of ten such defects in three compositions, r²SCAN's search was repeated with up to twice the starts and other random shakes. Of their 55 forms, 51 kept their energy within 0.05 eV. The other four differed by 0.3 to 0.5 eV (20 to 35% of r²SCAN's mean gap), two each way, so a search can miss a lower form. In cells four times as large, relaxed again in r²SCAN at the lower cutoff and with no new search, 55 formation energies moved by 0.13 eV, and 39 levels by 0.12 (root mean squares; both about 9% of that gap). Those of charged added O, of two holes and of two trapped electrons moved by up to 0.5. At the same structures, 16 r²SCAN levels differed in VASP by 0.04 eV, and 47 formation energies by 0.08 (root mean squares; 3 and 6% of that gap).", "lab_check": "No energy or level of this defect in an amorphous film was compared with a measurement, so those and their trends with composition are unchecked.", "cell": {"atoms": "In36 Ga24 Zn12 O102", "side_Å": 13.07, "film's_density_g/cm³": 6.15}, "site": "cell 1, site 126, an O that was chosen beside its cell's widest void", "cell's_gap_eV": {"r²SCAN": 1.32, "HSE06": 2.41, "DD-PBE0": 3.26, "HISS": 3.31, "HSE06, relaxed": 2.5}, "charges": [{"charge": "0", "starting_structures": "27", "it_is": "an N₂ molecule", "bonds": ["N–N at 1.096 Å"], "its_anions": [{"atom": "N", "its_metals_(and_how_many_O_each_has)": "none", "Bader_charge_e": -0.12}, {"atom": "N", "its_metals_(and_how_many_O_each_has)": "none", "Bader_charge_e": 0.0}], "from_the_chosen_site_Å": 2.38, "film's_change": {"furthest_move": "O by 0.41 Å"}, "its_own_atoms'_wavenumbers_cm⁻¹": [2352, 305, 234, 206, 198, 144], "formation_energy_eV": {"r²SCAN": 1.1, "HSE06": 1.41, "DD-PBE0": 1.37, "HISS": 1.19, "HSE06, relaxed": 1.41}, "to_add_for_a_free_energy_eV": {"against": "1 bar of N₂", "100 °C": 0.62}}], "note_on_the_runs": "A run of rough relaxations has up to four, with the time of all and the steps of the longest.", "run_times": ["rough r²SCAN relaxations of a search, in our DFT code, 8 runs (174 to 176 atoms): 90 to 1,648 s each on 4 vCPUs (AMD EPYC, Intel Xeon).", "relaxations with a learned potential, and not DFT (176 atoms): 9 s on one shared H100.", "r²SCAN relaxation and single point, in our DFT code (176 atoms): 233 s on 8 vCPUs (AMD EPYC).", "single points in HSE06, DD-PBE0, HISS, with the search for lower states, in our DFT code (176 atoms): 43 s on one H100.", "HSE06 relaxation and single point, in our DFT code (176 atoms): 27 s on one H100.", "r²SCAN force constants by finite differences, in our DFT code, 2 runs (174 to 176 atoms): 276 to 545 s each on 8 vCPUs (AMD EPYC, Intel Xeon).", "the molecule N₂ in each method, with its modes, in our DFT code (2 atoms): 489 s on 8 vCPUs (Intel Xeon).", "rough r²SCAN relaxations of a search, in our DFT code (174 atoms): 8 s on one H200.", "r²SCAN relaxation and single point, in our DFT code (174 atoms): 12 s on one H200.", "single points in HSE06, DD-PBE0, HISS, with the search for lower states, in our DFT code (174 atoms): 38 s on one H200.", "HSE06 relaxation and single point, in our DFT code (174 atoms): 20 s on one H200.", "single points in r²SCAN, HSE06, DD-PBE0, HISS, with the search for lower states, in our DFT code (174 atoms): 121 s on one H200.", "single points in HSE06, with the search for lower states, in our DFT code (174 atoms): 51 s on one H200."]}